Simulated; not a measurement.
{"series": "Adsorption of CFx on bare CoSi₂(111), ending in a Si–Co–Si trilayer", "what_changes": "the number of F", "about": "These values are gathered from the members' own records, and the series may have further members that aren't given here. A pair of members is compared in the methods that have both. The methods disagree on it if two put it in opposite orders, each by more than any stated margin, and it's otherwise too close to tell if one is within that margin. Signs are counted likewise. A percentage is null where the mean size is within the margin. Agreement between methods doesn't show that they're right.", "quantities": [{"quantity": "adsorption energy, in eV", "methods_and_checks": ["Plane-wave PAW DFT, with one adsorbate in a periodic slab's cell. A learned potential proposed the poses, r²SCAN+rVV10 relaxed the best, and the other functionals took its lowest structure, which they relaxed again on metals and left as it was elsewhere, so another form may be lower in them. Each value is for the lowest structure found in which the adsorbate stays whole, counted from the clean slab and the free adsorbate, and is negative for binding. A member that reacted in every start, or in effect in its lowest structure, is missing. Reactions weren't searched for and no barrier was calculated, so a member with no remark on a lower product may be only metastable too. Members can also differ in their cell, as each one's coverage shows, and unlike surfaces in their slab's thickness and in how fully they're ended."], "members": [{"member": "CF", "note": "0.9 per nm²; C bonded to the surface's Si at 1.99 Å, with 3 Co–Si bonds of the slab opened; the search also met a lower product of a reaction, at -6.01 eV in r²SCAN+rVV10; its class is unchecked against measurements", "r²SCAN+rVV10": -4.36, "rev-vdW-DF2": -4.18, "vdW-DF2": -2.97, "RPBE": -3.72}, {"member": "CF2", "note": "0.9 per nm²; C bonded to the surface's Co at 1.97 Å; the search also met a lower product of a reaction, at -3.52 eV in r²SCAN+rVV10; its class is unchecked against measurements", "r²SCAN+rVV10": -2.52, "rev-vdW-DF2": -2.3, "vdW-DF2": -1.75}, {"member": "CF3", "note": "0.9 per nm²; C bonded to the surface's Si at 1.97 Å; the search also met a lower product of a reaction, at -3.33 eV in r²SCAN+rVV10; its class is unchecked against measurements", "r²SCAN+rVV10": -2.2, "rev-vdW-DF2": -2.19, "vdW-DF2": -2.04}, {"member": "CF4", "note": "0.9 per nm²; no bond to the surface; its class is unchecked against measurements", "r²SCAN+rVV10": -0.18, "rev-vdW-DF2": -0.14, "vdW-DF2": -0.17}], "agreement": {"margin": 0.05, "all methods": {"on_each_member's_sign": {"agree": 4, "disagree": 0}, "on_each_pair's_order": {"agree": 5, "disagree": 1}}, "rev-vdW-DF2 against r²SCAN+rVV10": {"on_each_member's_sign": {"agree": 4, "disagree": 0}, "on_each_pair's_order": {"agree": 6, "disagree": 0}, "mean_difference": 0.113, "mean_absolute_difference_as_percent_of_the_mean_size": 4.9, "mean_absolute_difference_in_changes_between_members_as_percent_of_their_mean_size": 6.0}, "vdW-DF2 against r²SCAN+rVV10": {"on_each_member's_sign": {"agree": 4, "disagree": 0}, "on_each_pair's_order": {"agree": 5, "disagree": 1}, "mean_difference": 0.583, "mean_absolute_difference_as_percent_of_the_mean_size": 25.2, "mean_absolute_difference_in_changes_between_members_as_percent_of_their_mean_size": 36.9}}}]}